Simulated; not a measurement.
{"series": "Local modes of C_i–O_i(+1) across hosts", "what_changes": "the host", "about": "These values are gathered from the members' own records, and the series may have further members that aren't given here. A pair of members is compared in the methods that have both. The methods disagree on it if two put it in opposite orders, each by more than any stated margin, and it's otherwise too close to tell if one is within that margin. Signs are counted likewise. A percentage is null where the mean size is within the margin. Agreement between methods doesn't show that they're right.", "quantities": [{"quantity": "the harmonic wavenumber of the highest local vibrational mode of the defect's light atoms and their neighbours, in cm⁻¹", "methods_and_checks": ["Plane-wave PAW DFT in VASP, by finite displacements, in cells of 64 to 224 sites. Each method relaxes the defect itself, on one fixed lattice. A mode counts as local only outside the host's phonon bands, so a defect with none may still vibrate faster than one whose mode lies in a gap between them. Another method's value is for the mode that is highest in r²SCAN, though it may not be that method's own highest. It's r²SCAN's value times their ratio, which may be from a smaller cell or fewer k-points. A small v is a vacancy. For modes of heavier atoms, r²SCAN passed a check against 45 measured lines in semiconductors, with none in an oxide. It found no mode for one. Its harmonic values of the rest were 2.0% off on average and 9% at worst, and its changes between defects in one host were 8% off, with the right sign in 269 of the 270 that were over 3%. HSE06 was about 2% off, and PBEsol and RPBE 3 to 4% too low."], "members": [{"member": "4H-SiC", "note": "In r²SCAN it lies 50% above the host's phonon bands. The light atom with the largest share is C (70%), which is nearest to C at 1.43 Å and C at 1.48 Å.", "r²SCAN": 1436.0, "HSE06": 1452.0, "PBEsol": 1426.0, "RPBE": 1418.0}, {"member": "silicon", "note": "In r²SCAN it lies 105% above the host's phonon bands. The light atom with the largest share is C (84%), which is nearest to Si at 1.79 Å and Si at 1.80 Å.", "r²SCAN": 1067.0, "HSE06": 1070.0, "PBEsol": 1055.0, "RPBE": 1049.0}], "agreement": {"margin": 10.0, "all methods": {"on_each_member's_sign": {"agree": 2, "disagree": 0}, "on_each_pair's_order": {"agree": 1, "disagree": 0}}, "HSE06 against r²SCAN": {"on_each_member's_sign": {"agree": 2, "disagree": 0}, "on_each_pair's_order": {"agree": 1, "disagree": 0}, "mean_difference": 9.5, "mean_absolute_difference_as_percent_of_the_mean_size": 0.8, "mean_absolute_difference_in_changes_between_members_as_percent_of_their_mean_size": 3.5}, "PBEsol against r²SCAN": {"on_each_member's_sign": {"agree": 2, "disagree": 0}, "on_each_pair's_order": {"agree": 1, "disagree": 0}, "mean_difference": -11.0, "mean_absolute_difference_as_percent_of_the_mean_size": 0.9, "mean_absolute_difference_in_changes_between_members_as_percent_of_their_mean_size": 0.5}, "RPBE against r²SCAN": {"on_each_member's_sign": {"agree": 2, "disagree": 0}, "on_each_pair's_order": {"agree": 1, "disagree": 0}, "mean_difference": -18.0, "mean_absolute_difference_as_percent_of_the_mean_size": 1.4, "mean_absolute_difference_in_changes_between_members_as_percent_of_their_mean_size": 0.0}}}]}